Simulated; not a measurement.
{"material": "P6₃/mmc Al₅C₃N(0001) on Fm-3m CeO₂(111)", "family": "junctions of semiconductors and insulators", "design": {"substrate": "CeO2", "film": "Al5C3N", "fit": 1}, "method": "One abrupt interface between two stoichiometric slabs in vacuum, at 0 K, with the film strained to the substrate. Indices are on the axes of each space group's standard setting. Each crystal was relaxed beforehand in r²SCAN+rVV10 in VASP. The learned potential PET-MAD ranked its faces and endings, and with D3 chose the arrangement, and but for magnetic metals and some other magnets set the film's thinning and inner displacements and each slab's far face, which DFT holds as they are. r²SCAN+rVV10 in our DFT code (PAW, 480 eV, dipole correction) relaxed up to 6 Å on each side of the interface, and the same atoms of each slab alone, for up to three pairs of endings. The values are those of the pair with the highest work of separation less the cost of its two cuts, which is the potential's less what the bare slabs gain in DFT. Band edges are those of the unstrained bulk crystals in HSE06, plus any spin–orbit shift from r²SCAN in VASP, lined up by the atoms' potentials in each slab's middle, and followed to the interface along any field there.", "check_against_measurements": {"summary": "The valence offsets were compared with published measurements on 103 pairs, whatever face was measured, and the conduction offsets on 40, many of them derived from measured gaps. They were 0.91 and 0.93 eV off (root mean square). Half of the valence offsets were within 0.38 eV, but 19 missed by over 1 eV, and the worst by 3.9 eV. Sorted afterwards, those with a face that is said to be made neutral by a partly filled plane, or with a warning of a field, did no better than predicting no change, and those with a gap of over 6 eV were about 1.2 eV off. The work and the dipole are unchecked. About a fifth of the library was added after this comparison: most of its magnets, ordered alloys and semimetals, every crystal of over 24 atoms, and those with Pr, Nd or a noble gas.", "properties": {"valence offset": {"bar": "missed, with a mean error in a change of 0.92 eV, against a bar of 0.35 and 1.76 for predicting no change", "least_change_taken_as_resolved": "0.95 eV"}, "conduction offset": {"bar": "missed, with a mean error in a change of 0.70 eV, against a bar of 0.35 and 1.42 for predicting no change", "least_change_taken_as_resolved": "0.95 eV"}}}, "warnings": ["Nothing tests how far the two crystals would react in time, or whether this interface could be grown. Other faces, endings or oxygen contents can give very different values."], "caution": "Some of these results are doubtful; see the notes after them.", "substrate": {"formula": "CeO2", "space_group": "Fm-3m", "lattice_lengths_A": [5.422, 5.422, 5.422], "face": "(111)", "cells_in_the_ending": 1, "outer_planes_before_relaxing": "O, Ce at 0.8 Å, O at 1.6 Å", "on_the_relaxed_bare_face": "each element's outermost atom lies at a depth of 0.0 Å for O and 0.8 Å for Ce", "hse06_gap_eV": 3.48, "r2scan_rvv10_gap_without_spin_orbit_coupling_eV": 2.23, "spin_orbit_coupling_included": true, "bare_ionisation_energy_eV": 7.21, "bare_electron_affinity_eV": 3.74}, "film": {"formula": "Al5C3N", "space_group": "P6_3/mmc", "lattice_lengths_A": [3.322, 3.322, 20.757], "face": "(0001)", "cells_in_the_ending": 1, "outer_planes_before_relaxing": "AlC, Al at 2.2 Å", "on_the_relaxed_bare_face": "each element's outermost atom lies at a depth of 0.0 Å for Al, 0.2 Å for C and 8.4 Å for N", "note": "The lattice lengths are the unstrained crystal's, and the bare levels the strained film's.", "hse06_gap_eV": 2.3, "r2scan_rvv10_gap_without_spin_orbit_coupling_eV": 1.8, "spin_orbit_coupling_included": false, "bare_ionisation_energy_eV": 4.85, "bare_electron_affinity_eV": 2.55}, "fit": "4 cells of Al₅C₃N(0001) on 3 of CeO₂(111), with [2-1-10] along [1-21], in 38.2 Å² and 126 atoms; the film is strained by −0.1% and −0.1% in the plane and +0.2% along its normal", "values": {"valence_offset_eV": 2.22, "conduction_offset_eV": 1.04, "work_of_separation_J_per_m2": 1.05, "shortest_distance_across_A": 1.9, "interface_dipole_eV": -0.15, "alignment": "staggered (type II), with the lower conduction edge in CeO₂ and the higher valence edge in Al₅C₃N"}, "standard_errors": {}, "definitions": {"valence_offset_eV": "The film's valence edge less the substrate's.", "conduction_offset_eV": "The film's conduction edge less the substrate's.", "work_of_separation_J_per_m2": "The energy to part the interface into two relaxed slabs, with the film still strained.", "shortest_distance_across_A": "The shortest distance between an atom of the substrate and one of the film.", "interface_dipole_eV": "How far joining raises the film's levels against the substrate's, from where a common vacuum level puts them."}, "search": ["the learned potential PET-MAD, with D3's dispersion, relaxed 32 placings of 2 pairs of endings, and has a work of separation of 1.27 J/m² for this one", "CeO₂ ends, before relaxing and in one cell of its face, in O, Ce at 0.8 Å, O at 1.6 Å", "Al₅C₃N ends, before relaxing and in one cell of its face, in AlC, Al at 2.2 Å"], "other_endings": ["in the same DFT with Al₅C₃N ending in AlN, AlC at 2.1 Å, which ranks 0.23 J/m² behind: valence offset +2.44 eV, conduction offset +1.27 eV, dipole +0.49 eV and work of separation 0.83 J/m², with a bare ionisation energy of 5.27 eV for Al₅C₃N and Al–O nearest across (its joined cell's furthest atom, of O, moved 0.66 Å; less sure, for a field in a slab and charge in r²SCAN's own bands)"], "bonding": "shortest distance across 1.90 Å (Al–O, the film's atom first); contacts within 1.17 times their covalent radii and 0.7 Å of both atoms' shortest: Al–O 7.9 per nm² at 1.90–1.91 Å, C–Ce 2.6 per nm² at 3.25 Å, Al–Ce 2.6 per nm² at 3.33 Å", "structure": {"cell_A": [[0.0, 6.641, 0.0], [-5.751, -3.32, 0.0], [0.0, 0.0, 51.84]], "symbols": "O Ce O O Ce O O Ce O O Ce O O Ce O O Ce O O Ce O O Ce O O Ce O O Ce O O Ce O O Ce O O Ce O O Ce O O Ce O O Ce O O Ce O O Ce O Al N Al C Al C Al C Al Al N Al C Al C Al C Al Al N Al C Al C Al C Al Al N Al C Al C Al C Al Al N Al C Al C Al C Al Al N Al C Al C Al C Al Al N Al C Al C Al C Al Al N Al C Al C Al C Al", "substrate_atoms": 54, "positions_from_the_learned_potential_A": [[-3.83, 0.0, 6.79], [-1.92, 1.11, 7.54], [-3.83, 2.21, 8.34], [-1.92, 1.11, 9.86], [-3.84, 2.22, 10.66], [-3.83, -0.0, 11.43], [-3.83, 2.21, 13.0], [-3.83, 0.0, 13.78], [-1.92, 1.11, 14.56], [-3.83, 0.0, 16.13], [-1.92, 1.11, 16.91], [-3.83, 2.21, 17.69], [-1.93, 1.11, 19.27], [-3.85, 2.21, 20.01], [-3.83, -0.0, 20.9], [-3.96, 2.3, 22.43], [-3.84, -0.0, 23.2], [-2.25, 1.29, 24.15], [-5.75, 3.32, 6.79], [-3.83, 4.43, 7.54], [-5.75, -1.11, 8.34], [-3.83, -2.21, 9.86], [-0.0, 2.22, 10.66], [-5.75, 3.32, 11.43], [0.0, 2.21, 13.0], [-0.0, 0.0, 13.78], [-3.83, 4.43, 14.56], [-0.0, 0.0, 16.13], [-3.83, -2.21, 16.91], [0.0, 2.21, 17.69], [-3.82, 4.43, 19.27], [-5.74, -1.12, 20.01], [-0.0, 6.64, 20.79], [-0.01, 2.06, 22.43], [-5.75, 3.32, 23.13], [-3.52, -2.03, 24.14], [-1.91, 3.32, 6.79], [-5.75, 1.11, 7.54], [-1.92, 5.54, 8.34], [-5.75, 1.11, 9.86], [-1.92, -1.1, 10.66], [-1.92, 3.32, 11.43], [-1.92, 5.53, 13.0], [-1.92, 3.32, 13.78], [-5.75, 1.11, 14.56], [-1.92, 3.32, 16.13], [0.0, 4.43, 16.91], [-1.92, 5.53, 17.69], [-5.75, 1.09, 19.27], [-1.91, -1.09, 20.01], [-1.92, 3.32, 20.89], [-1.78, 5.6, 22.43], [-1.92, 3.32, 23.11], [-0.0, 4.06, 24.14], [-0.96, 4.98, 44.91], [-2.88, -1.66, 45.05], [-2.88, -1.66, 43.02], [-0.96, 4.98, 42.7], [-0.96, 4.98, 40.79], [-2.88, -1.66, 39.8], [-1.92, 0.0, 38.81], [-1.92, 0.0, 36.89], [-2.88, -1.66, 36.59], [-1.92, 0.0, 34.6], [-2.88, -1.66, 34.6], [-2.88, -1.66, 32.61], [-1.92, 0.0, 32.31], [-1.93, 0.01, 30.39], [-2.9, -1.67, 29.44], [-1.04, 4.96, 28.42], [-1.12, 5.05, 26.52], [-3.06, -1.76, 25.97], [-0.96, 1.66, 44.91], [-2.88, 1.66, 45.05], [-2.88, 1.66, 43.02], [-0.96, 1.66, 42.7], [-0.96, 1.66, 40.79], [-2.88, 1.66, 39.8], [-1.92, 3.32, 38.81], [-1.92, 3.32, 36.89], [-2.88, 1.66, 36.59], [-1.92, 3.32, 34.6], [-2.88, 1.66, 34.6], [-2.88, 1.66, 32.61], [-1.92, 3.32, 32.31], [-1.92, 3.32, 30.41], [-2.86, 1.65, 29.43], [-0.94, 1.74, 28.42], [-0.83, 1.76, 26.51], [-2.71, 1.56, 25.97], [-3.84, 3.32, 44.91], [-0.01, -0.0, 45.05], [-0.01, -0.0, 43.02], [-3.84, 3.32, 42.7], [-3.84, 3.32, 40.79], [-0.01, 0.0, 39.8], [-4.8, -1.66, 38.81], [-4.8, -1.66, 36.89], [-0.01, 0.0, 36.59], [-4.8, -1.66, 34.6], [-0.01, 0.0, 34.6], [-0.01, 0.0, 32.61], [-4.8, -1.66, 32.31], [-4.79, -1.66, 30.39], [-0.01, 0.0, 29.41], [-3.78, 3.27, 28.42], [-3.82, 3.15, 26.52], [-0.01, 0.0, 26.46], [-3.84, -0.0, 44.91], [-0.01, 3.32, 45.05], [-0.01, 3.32, 43.02], [-3.84, 0.0, 42.7], [-3.84, 0.0, 40.79], [-0.01, 3.32, 39.8], [-4.8, 1.66, 38.81], [-4.8, 1.66, 36.89], [-0.01, 3.32, 36.59], [-4.8, 1.66, 34.6], [-0.01, 3.32, 34.6], [-0.01, 3.32, 32.61], [-4.8, 1.66, 32.31], [-4.81, 1.65, 30.39], [-0.0, 3.34, 29.43], [-3.84, -0.0, 28.33], [-3.84, -0.0, 26.41], [-0.0, 3.53, 25.97]], "relaxed_positions_A": [[-3.83, 0.0, 6.79], [-1.92, 1.11, 7.54], [-3.83, 2.21, 8.34], [-1.92, 1.11, 9.86], [-3.84, 2.22, 10.66], [-3.83, -0.0, 11.43], [-3.83, 2.21, 13.0], [-3.83, 0.0, 13.78], [-1.92, 1.11, 14.56], [-3.83, 0.0, 16.13], [-1.92, 1.11, 16.91], [-3.83, 2.21, 17.69], [-1.93, 1.11, 19.27], [-3.85, 2.21, 20.03], [-3.84, 0.0, 20.9], [-3.94, 2.29, 22.43], [-3.84, 0.0, 23.19], [-2.22, 1.27, 24.15], [-5.75, 3.32, 6.79], [-3.83, 4.43, 7.54], [-5.75, -1.11, 8.34], [-3.83, -2.21, 9.86], [-0.0, 2.22, 10.66], [-5.75, 3.32, 11.43], [0.0, 2.21, 13.0], [0.0, 0.0, 13.78], [-3.83, 4.43, 14.56], [0.0, 0.0, 16.13], [-3.83, -2.21, 16.91], [0.0, 2.21, 17.69], [-3.83, 4.43, 19.27], [-5.74, -1.12, 20.03], [-0.0, 6.64, 20.82], [-0.01, 2.08, 22.44], [-5.75, 3.32, 23.16], [-3.54, -2.03, 24.15], [-1.91, 3.32, 6.79], [-5.75, 1.11, 7.54], [-1.92, 5.54, 8.34], [-5.75, 1.11, 9.86], [-1.92, -1.1, 10.66], [-1.92, 3.32, 11.43], [-1.92, 5.53, 13.0], [-1.92, 3.32, 13.78], [-5.75, 1.11, 14.56], [-1.92, 3.32, 16.13], [0.0, 4.43, 16.91], [-1.92, 5.53, 17.69], [-5.75, 1.1, 19.27], [-1.91, -1.09, 20.03], [-1.92, 3.32, 20.88], [-1.8, 5.59, 22.44], [-1.92, 3.32, 23.11], [0.01, 4.09, 24.14], [-0.97, 4.97, 44.95], [-2.89, -1.67, 45.09], [-2.89, -1.67, 43.06], [-0.97, 4.98, 42.74], [-0.97, 4.98, 40.83], [-2.89, -1.66, 39.84], [-1.93, -0.0, 38.84], [-1.93, -0.0, 36.93], [-2.89, -1.66, 36.63], [-1.93, -0.0, 34.64], [-2.89, -1.66, 34.64], [-2.89, -1.66, 32.64], [-1.93, -0.0, 32.35], [-1.93, 0.01, 30.43], [-2.91, -1.67, 29.45], [-1.04, 4.95, 28.46], [-1.12, 5.05, 26.53], [-3.05, -1.76, 25.96], [-0.97, 1.65, 44.95], [-2.89, 1.65, 45.09], [-2.89, 1.65, 43.06], [-0.97, 1.65, 42.74], [-0.97, 1.66, 40.83], [-2.89, 1.66, 39.84], [-1.93, 3.32, 38.84], [-1.93, 3.32, 36.93], [-2.89, 1.66, 36.63], [-1.93, 3.32, 34.64], [-2.89, 1.66, 34.64], [-2.89, 1.66, 32.64], [-1.93, 3.32, 32.35], [-1.93, 3.32, 30.45], [-2.87, 1.64, 29.45], [-0.95, 1.74, 28.46], [-0.83, 1.76, 26.53], [-2.71, 1.56, 25.96], [-3.85, 3.31, 44.95], [-0.02, -0.01, 45.09], [-0.02, -0.01, 43.06], [-3.85, 3.31, 42.74], [-3.85, 3.32, 40.83], [-0.02, -0.0, 39.84], [-4.81, -1.66, 38.84], [-4.81, -1.66, 36.93], [-0.02, -0.0, 36.63], [-4.81, -1.66, 34.64], [-0.02, -0.0, 34.64], [-0.01, -0.0, 32.64], [-4.81, -1.66, 32.35], [-4.79, -1.67, 30.43], [-0.01, -0.0, 29.41], [-3.78, 3.26, 28.46], [-3.82, 3.15, 26.53], [-0.0, 0.0, 26.49], [-3.85, -0.01, 44.95], [-0.02, 3.31, 45.09], [-0.02, 3.31, 43.06], [-3.85, -0.01, 42.74], [-3.85, -0.0, 40.83], [-0.02, 3.32, 39.84], [-4.81, 1.66, 38.84], [-4.81, 1.66, 36.93], [-0.02, 3.32, 36.63], [-4.81, 1.66, 34.64], [-0.02, 3.32, 34.64], [-0.01, 3.32, 32.64], [-4.81, 1.66, 32.35], [-4.81, 1.65, 30.43], [-0.01, 3.34, 29.45], [-3.85, -0.0, 28.38], [-3.84, 0.0, 26.44], [-0.01, 3.52, 25.96]], "largest_force_eV_per_A": 0.018}, "notes_on_the_results": {"warnings": ["The joined cell has next to no gap in r²SCAN, so the offsets depend on how the states there are filled."]}, "run_times": ["structure search with the learned potential PET-MAD and D3 (126 atoms): 247 s on 16 vCPUs (AMD EPYC).", "r²SCAN+rVV10 potentials and edges of a bulk crystal in our DFT code (3 atoms): 14 s on 16 vCPUs (AMD EPYC).", "HSE06 band edges of a bulk crystal in our DFT code (3 atoms): 74 s on 16 vCPUs (AMD EPYC).", "r²SCAN+rVV10 potentials and edges of a bulk crystal in our DFT code (18 atoms): 10 s on 16 vCPUs (AMD EPYC).", "HSE06 band edges of a bulk crystal in our DFT code (18 atoms): 8 s on 16 vCPUs (AMD EPYC).", "r²SCAN+rVV10 relaxation of a slab in our DFT code, 3 runs (54 to 126 atoms): 604 to 5,330 s each on 16 vCPUs (AMD EPYC, Intel Xeon).", "r²SCAN+rVV10 single point of a slab in our DFT code, 3 runs (54 to 126 atoms): 203 to 6,093 s each on 16 vCPUs (Intel Xeon).", "r²SCAN+rVV10 relaxation of a slab in our DFT code, 2 runs (72 atoms): 50 to 59 s each on 16 vCPUs (AMD EPYC, Intel Xeon).", "r²SCAN+rVV10 single point of a slab in our DFT code, 2 runs (72 atoms): 27 to 32 s each on 16 vCPUs (Intel Xeon)."]}